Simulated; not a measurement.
{"material": "Fm-3m GeTe(110) on Pnma LaInO₃(001)", "family": "junctions of semiconductors and insulators", "design": {"substrate": "LaInO3", "film": "GeTe Fm-3m", "fit": 1}, "method": "One abrupt interface between two stoichiometric slabs in vacuum, at 0 K, with the film strained to the substrate. The bulk runs that line the slabs up are on that build too, but HSE06's edges are from an earlier one, and keep the places that they have there against the middle of r²SCAN+rVV10's gap. Indices are on the axes of each space group's standard setting. Each crystal was relaxed beforehand in r²SCAN+rVV10 in VASP. The learned potential PET-MAD ranked its faces and endings, and with D3 chose the arrangement, and but for magnetic metals and some other magnets set the film's thinning and inner displacements and each slab's far face, which DFT at first holds as they are. On earlier builds of our DFT code (PAW, 480 eV, dipole correction), r²SCAN+rVV10 first relaxed up to 6 Å on each side of the interface, and the same atoms of each slab alone, for up to three pairs of endings. The reported pair is the one that then had the highest work of separation less the cost of its two cuts, which is the potential's less what the bare slabs gain in DFT. Our DFT code's own optimiser moved every atom of the film, in the joined cell and alone, and the substrate's outer layers in the joined cell. The bare substrate stayed as it was. In the joined cell and the film alone the film also started from the evenly strained crystal's heights, and the lower result counts. Band edges are those of the unstrained bulk crystals in HSE06, plus any spin–orbit shift, lined up by the atoms' potentials in each slab's middle, and followed to the interface along any field there. The spin–orbit shifts of GeTe are HSE06's own, on that build. They're how far the whole zone's edges move, against the mean potential, when the coupling is turned on. The spin–orbit shifts of LaInO₃ are from r²SCAN in VASP.", "check_against_measurements": {"summary": "The valence offsets were compared with published measurements on 103 pairs, whatever face was measured, and the conduction offsets on 40, many of them derived from measured gaps. They were 0.91 and 0.93 eV off (root mean square). Half of the valence offsets were within 0.38 eV, but 19 missed by over 1 eV, and the worst by 3.9 eV. Sorted afterwards, those with a face that is said to be made neutral by a partly filled plane, or with a warning of a field, did no better than predicting no change, and those with a gap of over 6 eV were about 1.2 eV off. The work and the dipole are unchecked. About a fifth of the library was added after this comparison: most of its magnets, ordered alloys and semimetals, every crystal of over 24 atoms, and those with Pr, Nd or a noble gas.", "properties": {"valence offset": {"bar": "missed, with a mean error in a change of 0.92 eV, against a bar of 0.35 and 1.76 for predicting no change", "least_change_taken_as_resolved": "0.95 eV"}, "conduction offset": {"bar": "missed, with a mean error in a change of 0.70 eV, against a bar of 0.35 and 1.42 for predicting no change", "least_change_taken_as_resolved": "0.95 eV"}}}, "known_limit": "Our DFT code often warns that a k-mesh, which is shifted off Γ, lacks the crystal's symmetry. For 107 bulk crystals with that warning, the HSE06 gaps were within 0.1 eV of VASP's. Its effect on the slabs is untested.", "warnings": ["Nothing tests how far the two crystals would react in time, or whether this interface could be grown. Other faces, endings or oxygen contents can give very different values."], "caution": "Some of these results are doubtful; see the notes after them.", "substrate": {"formula": "LaInO3", "space_group": "Pnma", "lattice_lengths_A": [5.941, 8.227, 5.723], "face": "(001)", "cells_in_the_ending": 1, "outer_planes_before_relaxing": "O₂, O at 0.5 Å, La₂In₂ at 1.1 Å, O at 1.8 Å", "on_the_relaxed_bare_face": "each element's outermost atom lies at a depth of 0.0 Å for O, 0.8 Å for La and 0.9 Å for In", "hse06_gap_eV": 4.35, "r2scan_rvv10_gap_without_spin_orbit_coupling_eV": 3.52, "spin_orbit_coupling_included": true, "bare_ionisation_energy_eV": 6.51, "bare_electron_affinity_eV": 2.16}, "film": {"formula": "GeTe", "space_group": "Fm-3m", "lattice_lengths_A": [5.945, 5.945, 5.945], "face": "(110)", "cells_in_the_ending": 1, "outer_planes_before_relaxing": "GeTe, GeTe at 2.1 Å", "on_the_relaxed_bare_face": "each element's outermost atom lies at a depth of 0.0 Å for Te and 0.3 Å for Ge", "note": "The lattice lengths are the unstrained crystal's, and the bare levels the strained film's.", "hse06_gap_eV": 0.26, "r2scan_rvv10_gap_without_spin_orbit_coupling_eV": 0.12, "spin_orbit_coupling_included": true, "bare_ionisation_energy_eV": 4.54, "bare_electron_affinity_eV": 4.28}, "fit": "2 cells of GeTe(110) on 1 of LaInO₃(001), with [001] along [100], in 48.9 Å² and 114 atoms; the film is strained by −0.1% and −2.1% in the plane, and started at +2.7% along its normal", "values": {"valence_offset_eV": 2.86, "conduction_offset_eV": -1.22, "work_of_separation_J_per_m2": 1.13, "shortest_distance_across_A": 1.88, "interface_dipole_eV": 0.89, "alignment": "straddling (type I), with the lower conduction edge in GeTe and the higher valence edge in GeTe"}, "standard_errors": {}, "definitions": {"valence_offset_eV": "The film's valence edge less the substrate's.", "conduction_offset_eV": "The film's conduction edge less the substrate's.", "work_of_separation_J_per_m2": "The energy to part the interface into two relaxed slabs, with the film still strained.", "shortest_distance_across_A": "The shortest distance between an atom of the substrate and one of the film.", "interface_dipole_eV": "How far joining raises the film's levels against the substrate's, from where a common vacuum level puts them."}, "search": ["the learned potential PET-MAD, with D3's dispersion, relaxed 32 placings, and has a work of separation of 1.17 J/m² for this one", "LaInO₃ ends, before relaxing and in one cell of its face, in O₂, O at 0.5 Å, La₂In₂ at 1.1 Å, O at 1.8 Å", "GeTe ends, before relaxing and in one cell of its face, in GeTe, GeTe at 2.1 Å"], "other_endings": [], "bonding": "shortest distance across 1.88 Å (Ge–O, the film's atom first); contacts within 1.17 times their covalent radii and 0.7 Å of both atoms' shortest: Ge–O 4.1 per nm² at 1.88 Å, Te–In 4.1 per nm² at 3.04 Å, Te–La 4.1 per nm² at 3.70–3.71 Å", "structure": {"cell_A": [[5.941, 0.0, 0.0], [0.0, 8.227, 0.0], [0.0, 0.0, 56.0]], "symbols": "O O O La In In La O O O O O O La In In La O O O O O O La In In La O O O O O O La In In La O O O O O O La In In La O O O O O O La In In La O O O O O O La In In La O O O Ge Te Ge Te Ge Te Ge Te Ge Te Ge Te Ge Te Ge Te Ge Te Ge Te Ge Te Ge Te Ge Te Ge Te Ge Te Ge Te Ge Te Ge Te Ge Te Ge Te Ge Te Ge Te", "substrate_atoms": 70, "positions_from_the_learned_potential_A": [[2.0, 3.94, 6.81], [2.0, 0.19, 6.81], [0.22, 6.17, 7.26], [3.08, 2.07, 7.59], [0.11, 8.22, 7.72], [0.11, 4.13, 7.72], [2.64, 6.18, 7.57], [5.57, 2.06, 7.98], [4.17, 4.57, 8.73], [4.18, 7.76, 8.74], [1.1, 4.47, 9.57], [1.11, 7.86, 9.57], [2.68, 2.06, 9.86], [5.61, 6.17, 10.39], [2.99, 8.22, 10.51], [2.99, 4.12, 10.51], [0.33, 2.06, 10.63], [3.25, 6.17, 11.16], [4.74, 3.59, 11.66], [4.74, 0.53, 11.66], [1.79, 3.62, 12.26], [1.79, 0.5, 12.26], [0.27, 6.17, 12.72], [3.29, 2.06, 13.29], [0.0, 0.0, 13.38], [0.0, 4.11, 13.38], [2.65, 6.17, 13.47], [5.67, 2.06, 14.03], [4.15, 4.61, 14.5], [4.15, 7.73, 14.5], [1.18, 4.61, 15.12], [1.18, 7.73, 15.12], [2.7, 2.06, 15.59], [5.62, 6.17, 16.15], [2.97, 0.0, 16.24], [2.97, 4.11, 16.24], [0.32, 2.06, 16.33], [3.24, 6.17, 16.89], [4.76, 3.62, 17.36], [4.76, 0.5, 17.36], [1.79, 3.62, 17.98], [1.79, 0.5, 17.98], [0.27, 6.17, 18.45], [3.29, 2.06, 19.01], [0.0, 0.0, 19.1], [0.0, 4.11, 19.1], [2.65, 6.17, 19.19], [5.67, 2.06, 19.76], [4.15, 4.61, 20.22], [4.15, 7.73, 20.22], [1.23, 4.6, 20.82], [1.23, 7.74, 20.82], [2.71, 2.06, 21.35], [5.61, 6.17, 21.85], [2.99, 0.02, 21.98], [2.99, 4.1, 21.98], [0.3, 2.06, 22.06], [3.17, 6.17, 22.64], [4.95, 3.89, 22.84], [4.95, 0.22, 22.84], [1.87, 3.62, 23.82], [1.88, 0.47, 23.83], [0.32, 6.17, 24.27], [3.0, 2.06, 25.2], [5.88, 0.02, 24.75], [5.88, 4.09, 24.75], [2.63, 6.17, 24.88], [5.33, 2.06, 25.0], [4.05, 4.5, 25.81], [4.06, 7.83, 25.81], [3.82, 0.02, 48.9], [1.11, 0.02, 49.19], [0.97, 2.08, 47.31], [4.06, 2.08, 47.0], [3.85, 0.02, 44.77], [1.11, 0.02, 44.79], [1.03, 2.07, 42.87], [4.11, 2.07, 42.65], [4.0, 0.02, 40.71], [1.14, 0.02, 40.49], [1.03, 2.07, 38.56], [4.11, 2.07, 38.33], [4.0, 0.02, 36.4], [1.14, 0.02, 36.17], [1.03, 2.07, 34.24], [4.11, 2.07, 34.01], [4.02, 0.08, 32.0], [1.22, 8.21, 31.82], [1.07, 2.07, 29.88], [4.24, 2.08, 29.96], [4.23, 0.04, 27.66], [1.23, 0.04, 27.5], [3.82, 4.13, 48.9], [1.11, 4.13, 49.19], [0.97, 6.19, 47.31], [4.06, 6.19, 47.0], [3.85, 4.13, 44.77], [1.11, 4.13, 44.79], [1.03, 6.19, 42.87], [4.11, 6.19, 42.65], [4.0, 4.13, 40.71], [1.14, 4.13, 40.49], [1.03, 6.19, 38.56], [4.11, 6.19, 38.33], [4.0, 4.13, 36.4], [1.14, 4.13, 36.17], [1.03, 6.19, 34.24], [4.11, 6.19, 34.01], [4.03, 4.06, 32.01], [1.23, 4.16, 31.82], [1.19, 6.19, 29.75], [4.23, 6.19, 29.54], [4.21, 4.11, 27.66], [1.23, 4.09, 27.5]], "relaxed_positions_A": [[2.0, 3.94, 6.81], [2.0, 0.19, 6.81], [0.22, 6.17, 7.26], [3.08, 2.07, 7.59], [0.11, 8.22, 7.72], [0.11, 4.13, 7.72], [2.64, 6.18, 7.57], [5.57, 2.06, 7.98], [4.17, 4.57, 8.73], [4.18, 7.76, 8.74], [1.1, 4.47, 9.57], [1.11, 7.86, 9.57], [2.68, 2.06, 9.86], [5.61, 6.17, 10.39], [2.99, 8.22, 10.51], [2.99, 4.12, 10.51], [0.33, 2.06, 10.63], [3.25, 6.17, 11.16], [4.74, 3.59, 11.66], [4.74, 0.53, 11.66], [1.79, 3.62, 12.26], [1.79, 0.5, 12.26], [0.27, 6.17, 12.72], [3.29, 2.06, 13.29], [0.0, 0.0, 13.38], [0.0, 4.11, 13.38], [2.65, 6.17, 13.47], [5.67, 2.06, 14.03], [4.15, 4.61, 14.5], [4.15, 7.73, 14.5], [1.18, 4.61, 15.12], [1.18, 7.73, 15.12], [2.7, 2.06, 15.59], [5.62, 6.17, 16.15], [2.97, 0.0, 16.24], [2.97, 4.11, 16.24], [0.32, 2.06, 16.33], [3.24, 6.17, 16.89], [4.76, 3.62, 17.36], [4.76, 0.5, 17.36], [1.79, 3.62, 17.98], [1.79, 0.5, 17.98], [0.27, 6.17, 18.45], [3.29, 2.06, 19.01], [0.0, 0.0, 19.1], [0.0, 4.11, 19.1], [2.65, 6.17, 19.19], [5.67, 2.06, 19.76], [4.15, 4.61, 20.22], [4.15, 7.73, 20.22], [1.21, 4.6, 20.83], [1.21, 7.74, 20.83], [2.7, 2.06, 21.36], [5.62, 6.17, 21.86], [2.98, 0.01, 21.96], [2.98, 4.1, 21.96], [0.28, 2.06, 22.07], [3.18, 6.17, 22.6], [4.89, 3.85, 22.92], [4.89, 0.27, 22.92], [1.86, 3.65, 23.8], [1.86, 0.46, 23.8], [0.33, 6.17, 24.28], [3.11, 2.06, 25.01], [5.91, 0.01, 24.8], [5.91, 4.11, 24.8], [2.67, 6.17, 24.83], [5.43, 2.06, 25.04], [4.05, 4.49, 25.81], [4.05, 7.85, 25.81], [3.98, 0.01, 48.8], [1.29, 0.01, 49.13], [1.11, 2.07, 47.24], [4.22, 2.07, 46.94], [3.94, -0.0, 44.54], [1.23, 0.01, 44.79], [1.03, 2.07, 42.78], [4.18, 2.07, 42.59], [3.94, 0.04, 40.35], [1.21, 0.02, 40.5], [0.99, 2.07, 38.46], [4.17, 2.07, 38.33], [3.95, -0.05, 36.13], [1.21, 0.0, 36.21], [1.01, 2.07, 34.14], [4.17, 2.07, 34.07], [3.97, 0.09, 31.92], [1.21, 8.21, 31.9], [0.99, 2.07, 29.88], [4.17, 2.07, 30.0], [4.08, 0.03, 27.65], [1.26, 0.03, 27.55], [3.98, 4.12, 48.8], [1.29, 4.12, 49.13], [1.11, 6.18, 47.23], [4.22, 6.18, 46.94], [3.94, 4.13, 44.54], [1.23, 4.13, 44.79], [1.02, 6.18, 42.81], [4.18, 6.18, 42.58], [3.94, 4.1, 40.35], [1.21, 4.11, 40.5], [1.0, 6.18, 38.47], [4.17, 6.18, 38.33], [3.95, 4.18, 36.13], [1.21, 4.13, 36.21], [0.98, 6.18, 34.13], [4.17, 6.18, 34.12], [3.98, 4.04, 31.93], [1.21, 4.15, 31.9], [1.09, 6.18, 29.71], [4.22, 6.18, 29.6], [4.08, 4.09, 27.65], [1.26, 4.1, 27.55]], "largest_force_eV_per_A": 0.013}, "notes_on_the_results": {"warnings": ["Spin–orbit coupling may close or invert GeTe's gap, so its edges may be out by a few tenths of an eV.", "The film is thin, and has vacuum above it, so one under an electrode could keep more polarisation. Where the cell is wide enough, it may have lost its field by splitting into columns that are polarised in opposite directions, in a pattern that depends on the cell and can differ between the joined cell and the film alone. The comparison with measurements had nearly rigid films, and doesn't test a freed one.", "The comparison with measurements had no search of the whole zone, and took every spin–orbit shift from r²SCAN, so it doesn't test how the edges of GeTe are found here."]}, "run_times": ["structure search with the learned potential PET-MAD and D3 (114 atoms): 328 s on 16 vCPUs (AMD EPYC).", "r²SCAN+rVV10 potentials and edges of a bulk crystal in our DFT code, 2 runs (2 to 20 atoms): 3 to 13 s each on 16 vCPUs (AMD EPYC).", "HSE06 band edges of a bulk crystal in our DFT code (20 atoms): 16 s on 60 vCPUs (AMD EPYC).", "HSE06 band edges of a bulk crystal in our DFT code (2 atoms): 5 s on 16 vCPUs (AMD EPYC).", "r²SCAN+rVV10 relaxation of a slab in our DFT code, 3 runs (44 to 114 atoms): 55 to 1,393 s each on 16 vCPUs (AMD EPYC, Intel Xeon).", "r²SCAN+rVV10 single point of a slab in our DFT code, 3 runs (44 to 114 atoms): 63 to 428 s each on 16 vCPUs (AMD EPYC, Intel Xeon).", "r²SCAN+rVV10 single point of a slab in our DFT code, 3 runs (114 atoms): 188 to 402 s each on 16 vCPUs (AMD EPYC, Intel Xeon).", "r²SCAN+rVV10 single point of a slab in our DFT code, 4 runs (44 to 70 atoms): 80 to 370 s each on 8 vCPUs (AMD EPYC, Intel Xeon).", "potentials and band edges of a bulk crystal in our DFT code, in r²SCAN+rVV10, 2 runs (2 to 20 atoms): 5 to 7 s each on 16 vCPUs (AMD EPYC, Intel Xeon).", "r²SCAN+rVV10 relaxation of a slab in our DFT code, by its own optimiser, 2 runs (114 atoms): 444 to 504 s each on 32 vCPUs (Intel Xeon).", "r²SCAN+rVV10 relaxation of a slab in our DFT code, by its own optimiser, 2 runs (44 atoms): 36 to 313 s each on 16 vCPUs (AMD EPYC, Intel Xeon).", "HSE06 band edges of LaInO₃, at listed points and over the zone, in our DFT code (20 atoms): 24 s on 16 vCPUs (Intel Xeon).", "HSE06 band edges of GeTe, at listed points and over the zone, in our DFT code (2 atoms): 10 s on 16 vCPUs (AMD EPYC).", "HSE06 band edges of GeTe over the zone, without and with spin–orbit coupling, each started from r²SCAN, in our DFT code (2 atoms): 27 s on 16 vCPUs (Intel Xeon)."]}